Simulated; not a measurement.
{"material": "Fd-3m LaMg₂(110) on Ia-3 Dy₂O₃(110)", "family": "metals on semiconductors and insulators", "design": {"substrate": "Dy2O3", "film": "LaMg2", "fit": 1}, "method": "One abrupt interface between two stoichiometric slabs in vacuum, at 0 K, with the film strained to the substrate. Indices are on the axes of each space group's standard setting. Each crystal was relaxed beforehand in r²SCAN+rVV10 in VASP. The learned potential PET-MAD ranked its faces and endings, and with D3 chose the arrangement, and but for magnetic metals and some other magnets set the film's thinning and inner displacements and each slab's far face, which DFT holds as they are. r²SCAN+rVV10 in our DFT code (PAW, 480 eV, dipole correction) relaxed up to 6 Å on each side of the interface, and the same atoms of each slab alone, for up to three pairs of endings. The values are those of the pair with the highest work of separation less the cost of its two cuts, which is the potential's less what the bare slabs gain in DFT. Band edges are those of the unstrained bulk crystals in HSE06, plus any spin–orbit shift from r²SCAN in VASP, lined up by the atoms' potentials in each slab's middle, and followed to the interface along any field there.", "check_against_measurements": {"summary": "The barriers were compared with published measurements on 249 pairs, whatever face was measured and with a pair's two barriers related by its measured gap, and were 0.45 eV off for electrons and 0.53 for holes (root mean square), with the largest misses on wide gaps. Their differences between two substrates under one metal beat predicting none, though for electrons only narrowly without the gaps of over 5 eV, but those between two metals on one substrate didn't: they were 0.44 eV off against 0.38, though 70% of those measured at 0.2 eV or more had the right sign. The works were compared with those of 62 pairs, mostly from liquid drops on ceramics or glass and then raised by 28% (the median by which the solid metals' calculated surface energies exceed their liquids' measured surface tensions), and were 0.76 J/m² too high on average, most of all on nitrides, SiC and diamond, and their differences were worse than predicting none (1.04 against 0.54 J/m²). The dipole is unchecked. Where two metals' barriers were calculated to differ by 0.65 eV or more, the measured difference was typically a third of that, so a ranking of metals is the calculation's, and may not hold in real contacts. The 25 electron barriers that were calculated at 0.6 eV or less, with 1.5 eV or more for holes, were 0.5 eV too low on average. About a fifth of the library was added after this comparison: most of its magnets, ordered alloys and semimetals, every crystal of over 24 atoms, and those with Pr, Nd or a noble gas. Eleven electron barriers with those metals, seven of them Cr's, were then 0.77 eV off, or 0.43 without Cr on BN, which was 2.2 eV too low. Three more were stopped unfinished.", "properties": {"electron barrier": {"bar": "missed, with an error in a change of substrate of 0.63 eV, against a bar of 0.40 and 1.31 for predicting no change", "least_change_taken_as_resolved": "0.65 eV"}, "hole barrier": {"bar": "missed, with an error in a change of substrate of 0.80 eV, against a bar of 0.40 and 1.71 for predicting no change", "least_change_taken_as_resolved": "0.8 eV"}}, "failed": {"a barrier's change between two metals on one substrate": "an error of 0.44 eV, against a bar of 0.40 and 0.38 for predicting no change", "work of separation": "an error in a change of 1.04 J/m², against a bar of 0.45 and 0.54 for predicting no change"}}, "known_limit": "Against measurements of liquid metals on crystals with a gap, this method's works of separation did worse than predicting no change. They are those of ideal, clean faces, and can be many times the measured ones, above all on diamond, SiC and nitrides. Where our DFT code holds a lanthanide's 4f shell in the core, it uses pslibrary's PAW files with an added f projector. That projector was set by agreement with VASP, so a repeat in VASP isn't wholly independent.", "warnings": ["The 4f electrons of Dy are held in the core, as for a trivalent atom, by pslibrary's PAW files with an added f projector that was set by agreement with VASP.", "Only those faces of Dy₂O₃ that have small cells were tried, so it may have one of lower energy.", "Nothing tests how far the two crystals would react in time, or whether this interface could be grown. Other faces, endings or oxygen contents can give very different values."], "caution": "Some of these results are doubtful; see the notes after them.", "substrate": {"formula": "Dy2O3", "space_group": "Ia-3", "lattice_lengths_A": [10.57, 10.57, 10.57], "face": "(110)", "cells_in_the_ending": 1, "outer_planes_before_relaxing": "DyO₃, Dy₃O₂ at 0.4 Å, O at 0.6 Å, Dy₃O₃ at 2.1 Å", "on_the_relaxed_bare_face": "each element's outermost atom lies at a depth of 0.0 Å for O and 0.2 Å for Dy", "hse06_gap_eV": 5.49, "r2scan_rvv10_gap_without_spin_orbit_coupling_eV": 4.43, "spin_orbit_coupling_included": true, "bare_ionisation_energy_eV": 6.06, "bare_electron_affinity_eV": 0.57}, "film": {"formula": "LaMg2", "space_group": "Fd-3m", "lattice_lengths_A": [8.759, 8.759, 8.759], "face": "(110)", "cells_in_the_ending": 1, "outer_planes_before_relaxing": "La₂Mg₂, Mg₂ at 1.5 Å", "on_the_relaxed_bare_face": "each element's outermost atom lies at a depth of 0.0 Å for Mg and 0.1 Å for La", "note": "The lattice lengths are the unstrained crystal's, and the bare levels the strained film's.", "bare_work_function_eV": 3.19}, "fit": "3 cells of LaMg₂(110) on 2 of Dy₂O₃(110), with [1-1-2] along [001], in 158.0 Å² and 272 atoms; the film is strained by −1.5% and −1.5% in the plane and +1.2% along its normal", "values": {"electron_barrier_eV": 0.8, "hole_barrier_eV": 4.69, "work_of_separation_J_per_m2": 1.4, "shortest_distance_across_A": 2.01, "interface_dipole_eV": 1.81}, "standard_errors": {"work_of_separation_J_per_m2": 0.02, "electron_barrier_eV": 0.11, "hole_barrier_eV": 0.11, "interface_dipole_eV": 0.14, "shortest_distance_across_A": 0.04}, "definitions": {"electron_barrier_eV": "The substrate's conduction edge less the Fermi level.", "hole_barrier_eV": "The Fermi level less the substrate's valence edge.", "work_of_separation_J_per_m2": "The energy to part the interface into two relaxed slabs, with the film still strained.", "shortest_distance_across_A": "The shortest distance between an atom of the substrate and one of the film.", "interface_dipole_eV": "How far joining raises the film's levels against the substrate's, from where a common vacuum level puts them.", "standard_errors": "Rough allowances for tied endings, a field in a slab, charge in r²SCAN's bands or a semimetal's gap on the k-mesh. They aren't statistical, and leave out the method's own error."}, "search": ["the learned potential PET-MAD, with D3's dispersion, relaxed 128 placings of 6 pairs of endings, and has a work of separation of 1.49 J/m² for this one", "Dy₂O₃ ends, before relaxing and in one cell of its face, in DyO₃, Dy₃O₂ at 0.4 Å, O at 0.6 Å, Dy₃O₃ at 2.1 Å", "LaMg₂ ends, before relaxing and in one cell of its face, in La₂Mg₂, Mg₂ at 1.5 Å", "the potential has no spin, and was given Y in place of Dy"], "other_endings": ["in the same DFT with LaMg₂ ending in Mg₂, La₂Mg₂ at 1.5 Å, which ranks 0.04 J/m² behind: electron barrier 1.02 eV, hole barrier 4.47 eV, dipole +2.09 eV and work of separation 1.36 J/m², with a bare work function of 3.68 eV for LaMg₂ and Mg–O nearest across (its joined cell's furthest atom, of Mg, moved 2.88 Å; less sure, for a rearranged joined cell)", "in the same DFT with Dy₂O₃ ending in Dy₃O₃, DyO₃ at 0.4 Å, DyO₃ at 1.9 Å, Dy₃O₂ at 2.2 Å, which ranks 0.04 J/m² behind: electron barrier 0.90 eV, hole barrier 4.59 eV, dipole +1.92 eV and work of separation 1.36 J/m², with a bare ionisation energy of 5.86 eV for Dy₂O₃ and Mg–O nearest across (its joined cell's furthest atom, of La, moved 1.59 Å; less sure, for a rearranged joined cell)", "another pair of endings ties with the first, in this ranking or in the potential's alone, so its values could have come first"], "bonding": "shortest distance across 2.01 Å (Mg–O, the film's atom first); contacts within 1.17 times their covalent radii and 0.7 Å of both atoms' shortest: Mg–O 2.5 per nm² at 2.01–2.09 Å, La–O 5.7 per nm² at 2.26–3.09 Å, Mg–Dy 2.5 per nm² at 3.15–3.76 Å, La–Dy 1.9 per nm² at 3.73–3.78 Å", "structure": {"cell_A": [[6.102, 8.63, 0.0], [-12.205, 8.63, 0.0], [0.0, 0.0, 43.2]], "symbols": "Dy O O O Dy Dy O O O Dy O Dy O O Dy Dy O O Dy O Dy O O O Dy Dy O O O Dy O Dy O O Dy Dy O O Dy O Dy O O O Dy Dy O O O Dy O Dy O O Dy Dy O O Dy O Dy O O O Dy Dy O O O Dy O Dy O O Dy Dy O O Dy O Dy O O O Dy Dy O O O Dy O Dy O O Dy Dy O O Dy O Dy O O O Dy Dy O O O Dy O Dy O O Dy Dy O O Dy O Dy O O O Dy Dy O O O Dy O Dy O O Dy Dy O O Dy O Dy O O O Dy Dy O O O Dy O Dy O O Dy Dy O O Dy O Dy O O O Dy Dy O O O Dy O Dy O O Dy Dy O O Dy O Dy O O O Dy Dy O O O Dy O Dy O O Dy Dy O O Dy O Mg Mg La La Mg Mg Mg Mg La La Mg Mg Mg Mg La La Mg Mg Mg Mg La La Mg Mg Mg Mg La La Mg Mg Mg Mg La La Mg Mg Mg Mg La La Mg Mg Mg Mg La La Mg Mg Mg Mg La La Mg Mg Mg Mg La La Mg Mg Mg Mg La La Mg Mg Mg Mg La La Mg Mg", "substrate_atoms": 200, "positions_from_the_learned_potential_A": [[1.73, 5.12, 6.6], [5.41, 7.99, 6.57], [-7.06, 9.45, 6.56], [-8.28, 13.76, 6.64], [-7.83, 11.55, 6.8], [-1.75, 7.25, 6.82], [-5.72, 11.9, 6.95], [2.04, 3.06, 6.89], [-0.43, 5.51, 6.77], [-4.91, 9.81, 6.98], [-0.76, 8.54, 8.19], [4.39, 6.59, 8.18], [2.03, 6.39, 8.31], [-0.49, 2.27, 8.47], [-1.5, 4.28, 8.44], [-7.66, 8.61, 8.5], [-5.61, 14.95, 8.59], [-8.19, 10.8, 8.83], [-10.52, 10.64, 8.79], [-5.42, 8.72, 8.84], [-1.33, 7.39, 10.2], [-5.62, 11.87, 10.25], [-8.14, 14.23, 10.23], [-0.47, 5.25, 10.34], [1.72, 5.67, 10.43], [-4.4, 9.99, 10.42], [2.05, 3.47, 10.5], [0.83, 7.83, 10.58], [-11.36, 9.42, 10.59], [-7.81, 12.02, 10.65], [3.9, 8.62, 11.97], [-4.77, 13.08, 12.05], [-2.32, 6.71, 12.06], [-8.43, 10.47, 12.2], [4.58, 6.47, 12.29], [1.53, 2.16, 12.29], [-0.73, 2.48, 12.38], [2.32, 6.24, 12.52], [1.72, 8.49, 12.53], [-6.95, 12.95, 12.61], [-4.38, 9.57, 13.91], [2.2, 3.51, 13.99], [-0.85, 5.11, 14.0], [-11.21, 9.49, 14.08], [-1.72, 7.27, 14.16], [-7.82, 11.59, 14.16], [0.47, 7.7, 14.23], [5.11, 7.37, 14.31], [-6.58, 9.72, 14.32], [1.33, 5.53, 14.4], [-6.83, 12.86, 15.7], [1.33, 2.3, 15.78], [-4.05, 10.74, 15.79], [2.58, 6.61, 15.94], [-7.63, 8.63, 16.02], [-1.53, 4.32, 16.02], [-8.68, 10.65, 16.11], [-2.05, 6.52, 16.26], [-7.43, 14.96, 16.26], [0.73, 4.4, 16.34], [-7.43, 11.73, 17.65], [0.47, 7.54, 17.73], [-11.21, 9.89, 17.74], [-6.58, 9.56, 17.82], [-4.38, 9.99, 17.89], [1.72, 5.67, 17.89], [5.11, 7.77, 17.97], [-5.25, 12.15, 18.05], [-8.3, 13.75, 18.06], [-1.72, 7.69, 18.13], [0.83, 4.32, 19.48], [-7.83, 8.77, 19.49], [-8.44, 11.02, 19.56], [-5.37, 14.79, 19.71], [1.52, 2.16, 19.73], [-7.63, 15.1, 19.73], [2.33, 6.8, 19.88], [-3.75, 10.56, 20.01], [-1.34, 4.17, 19.97], [-10.01, 8.64, 20.14], [1.71, 5.25, 21.4], [5.25, 7.78, 21.52], [-7.0, 9.43, 21.5], [-8.19, 13.78, 21.54], [-7.85, 11.59, 21.65], [-1.71, 7.3, 21.63], [-5.61, 12.0, 21.72], [2.0, 3.02, 21.8], [-0.5, 5.44, 21.82], [-4.81, 9.82, 21.82], [-0.87, 8.54, 23.33], [4.37, 6.54, 23.24], [2.08, 6.42, 23.28], [-0.55, 2.19, 23.67], [-1.39, 4.28, 23.43], [-7.67, 8.61, 23.45], [-5.65, 14.77, 23.53], [-8.27, 10.82, 23.74], [-10.52, 10.58, 23.68], [-5.46, 8.76, 23.74], [-1.32, 13.75, 6.6], [-3.74, 7.99, 6.57], [2.09, 9.45, 6.56], [-5.23, 5.13, 6.64], [1.32, 11.55, 6.8], [-4.8, 15.88, 6.82], [-2.67, 3.27, 6.95], [-1.01, 11.7, 6.89], [-3.49, 14.14, 6.77], [4.25, 9.81, 6.98], [-9.91, 8.54, 8.19], [-4.77, 6.59, 8.18], [-7.12, 6.39, 8.31], [-3.54, 10.9, 8.47], [-4.55, 12.91, 8.44], [1.5, 8.61, 8.5], [-2.56, 6.32, 8.59], [0.96, 10.8, 8.83], [-1.37, 10.64, 8.79], [3.73, 8.72, 8.84], [-4.38, 16.02, 10.2], [-2.57, 3.24, 10.25], [-5.09, 5.6, 10.23], [-3.53, 13.88, 10.34], [-7.43, 5.67, 10.43], [-1.35, 1.36, 10.42], [-1.0, 12.1, 10.5], [-8.32, 7.83, 10.58], [-2.2, 9.42, 10.59], [-4.76, 3.39, 10.65], [-5.25, 8.62, 11.97], [-1.72, 4.45, 12.05], [-5.38, 15.34, 12.06], [0.73, 10.47, 12.2], [-4.58, 6.47, 12.29], [-1.53, 10.79, 12.29], [-3.78, 11.11, 12.38], [-6.83, 6.24, 12.52], [-7.43, 8.49, 12.53], [-3.9, 4.32, 12.61], [-1.33, 0.94, 13.91], [-0.85, 12.14, 13.99], [-3.9, 13.74, 14.0], [-2.05, 9.49, 14.08], [-4.77, 15.9, 14.16], [1.33, 11.59, 14.16], [-8.68, 7.7, 14.23], [-4.05, 7.37, 14.31], [2.58, 9.72, 14.32], [-1.72, 14.16, 14.4], [-3.78, 4.23, 15.7], [-1.72, 10.93, 15.78], [-1.0, 2.11, 15.79], [-6.58, 6.61, 15.94], [1.53, 8.63, 16.02], [-4.58, 12.95, 16.02], [0.47, 10.65, 16.11], [-5.11, 15.15, 16.26], [-4.38, 6.33, 16.26], [-2.32, 13.03, 16.34], [-4.38, 3.1, 17.65], [-8.68, 7.54, 17.73], [-2.05, 9.89, 17.74], [2.58, 9.56, 17.82], [-1.33, 1.36, 17.89], [-7.43, 5.67, 17.89], [-4.05, 7.77, 17.97], [-2.2, 3.52, 18.05], [-5.25, 5.12, 18.06], [-10.88, 7.69, 18.13], [-2.19, 12.96, 19.48], [1.35, 8.77, 19.51], [0.75, 11.04, 19.58], [-2.33, 6.17, 19.72], [-1.5, 10.82, 19.71], [-4.57, 6.46, 19.74], [-6.81, 6.81, 19.89], [-0.73, 1.91, 20.04], [-4.37, 12.81, 19.95], [-0.85, 8.65, 20.15], [-7.4, 5.29, 21.43], [-3.88, 7.79, 21.56], [2.18, 9.46, 21.51], [-5.09, 5.19, 21.6], [1.35, 11.62, 21.68], [-4.78, 15.89, 21.64], [-2.53, 3.36, 21.77], [-1.0, 11.72, 21.77], [-3.51, 14.01, 21.82], [4.38, 9.82, 21.91], [-9.96, 8.44, 23.38], [-4.77, 6.67, 23.3], [-7.03, 6.42, 23.39], [-3.61, 10.85, 23.43], [-4.5, 12.91, 23.38], [1.48, 8.6, 23.45], [-2.71, 6.04, 23.9], [0.86, 10.79, 23.76], [-1.4, 10.68, 23.6], [3.71, 8.61, 23.72], [-2.06, 12.21, 36.64], [-5.34, 7.81, 36.64], [-5.26, 4.61, 35.14], [-8.25, 6.78, 35.14], [-5.74, 15.76, 35.16], [-4.72, 12.89, 35.16], [-5.24, 7.85, 33.61], [-2.15, 12.17, 33.61], [-4.22, 14.69, 32.07], [-5.21, 11.1, 32.08], [-6.75, 5.7, 32.06], [-7.76, 8.58, 32.06], [-2.25, 12.15, 30.36], [-5.25, 7.83, 30.46], [-5.28, 4.45, 28.82], [-8.28, 6.61, 28.93], [-5.64, 15.83, 28.84], [-4.79, 12.91, 28.16], [-5.16, 7.43, 27.39], [-2.0, 11.86, 26.9], [-4.57, 15.74, 25.37], [-4.66, 10.01, 25.48], [-7.35, 5.71, 25.32], [-7.71, 8.59, 26.59], [-10.2, 9.33, 36.64], [-7.38, 13.56, 36.64], [-7.29, 10.37, 35.14], [1.92, 3.9, 35.14], [-1.67, 4.26, 35.16], [-0.65, 1.38, 35.16], [-7.28, 13.6, 33.61], [-10.29, 9.3, 33.61], [-0.15, 3.18, 32.07], [4.96, 8.22, 32.08], [-8.78, 11.45, 32.06], [2.41, 5.7, 32.06], [-10.2, 9.29, 30.46], [-7.12, 13.61, 30.4], [-7.18, 10.49, 29.03], [2.09, 4.05, 28.71], [-1.66, 4.27, 29.27], [-0.54, 1.43, 29.15], [-7.62, 14.39, 26.86], [-10.27, 9.64, 27.39], [-0.14, 3.37, 26.53], [4.73, 9.35, 25.6], [-8.1, 11.56, 25.61], [1.68, 5.56, 25.05], [-0.03, 6.45, 36.64], [2.79, 10.68, 36.64], [2.88, 7.49, 35.14], [-0.11, 9.66, 35.14], [-3.7, 10.01, 35.16], [-2.68, 7.14, 35.16], [2.89, 10.72, 33.61], [-0.12, 6.42, 33.61], [-2.18, 8.93, 32.07], [-3.18, 5.34, 32.08], [1.39, 8.57, 32.06], [0.37, 11.45, 32.06], [-0.13, 6.45, 30.64], [2.93, 10.76, 30.68], [3.2, 7.59, 29.48], [-0.16, 9.66, 28.94], [-3.7, 9.97, 28.87], [-2.67, 7.12, 29.01], [2.91, 10.68, 27.81], [-0.04, 6.29, 27.79], [-1.65, 7.65, 25.45], [-3.24, 5.01, 26.34], [1.79, 8.1, 26.69], [0.84, 10.95, 25.77]], "relaxed_positions_A": [[1.73, 5.12, 6.6], [5.41, 7.99, 6.57], [-7.06, 9.45, 6.56], [-8.28, 13.76, 6.64], [-7.83, 11.55, 6.8], [-1.75, 7.25, 6.82], [-5.72, 11.9, 6.95], [2.04, 3.06, 6.89], [-0.43, 5.51, 6.77], [-4.91, 9.81, 6.98], [-0.76, 8.54, 8.19], [4.39, 6.59, 8.18], [2.03, 6.39, 8.31], [-0.49, 2.27, 8.47], [-1.5, 4.28, 8.44], [-7.66, 8.61, 8.5], [-5.61, 14.95, 8.59], [-8.19, 10.8, 8.83], [-10.52, 10.64, 8.79], [-5.42, 8.72, 8.84], [-1.33, 7.39, 10.2], [-5.62, 11.87, 10.25], [-8.14, 14.23, 10.23], [-0.47, 5.25, 10.34], [1.72, 5.67, 10.43], [-4.4, 9.99, 10.42], [2.05, 3.47, 10.5], [0.83, 7.83, 10.58], [-11.36, 9.42, 10.59], [-7.81, 12.02, 10.65], [3.9, 8.62, 11.97], [-4.77, 13.08, 12.05], [-2.32, 6.71, 12.06], [-8.43, 10.47, 12.2], [4.58, 6.47, 12.29], [1.53, 2.16, 12.29], [-0.73, 2.48, 12.38], [2.32, 6.24, 12.52], [1.72, 8.49, 12.53], [-6.95, 12.95, 12.61], [-4.38, 9.57, 13.91], [2.2, 3.51, 13.99], [-0.85, 5.11, 14.0], [-11.21, 9.49, 14.08], [-1.72, 7.27, 14.16], [-7.82, 11.59, 14.16], [0.47, 7.7, 14.23], [5.11, 7.37, 14.31], [-6.58, 9.72, 14.32], [1.33, 5.53, 14.4], [-6.83, 12.86, 15.7], [1.33, 2.3, 15.78], [-4.05, 10.74, 15.79], [2.58, 6.61, 15.94], [-7.63, 8.63, 16.02], [-1.53, 4.32, 16.02], [-8.68, 10.65, 16.11], [-2.05, 6.52, 16.26], [-7.43, 14.96, 16.26], [0.73, 4.4, 16.34], [-7.43, 11.73, 17.65], [0.47, 7.54, 17.73], [-11.21, 9.89, 17.74], [-6.58, 9.56, 17.82], [-4.38, 9.99, 17.89], [1.72, 5.67, 17.89], [5.11, 7.77, 17.97], [-5.25, 12.15, 18.05], [-8.3, 13.75, 18.06], [-1.72, 7.69, 18.13], [0.84, 4.31, 19.44], [-7.83, 8.77, 19.51], [-8.43, 11.02, 19.52], [-5.37, 14.79, 19.68], [1.52, 2.16, 19.74], [-7.63, 15.1, 19.75], [2.32, 6.8, 19.84], [-3.77, 10.55, 19.98], [-1.33, 4.18, 19.99], [-10.01, 8.64, 20.11], [1.72, 5.24, 21.4], [5.25, 7.78, 21.5], [-6.98, 9.44, 21.47], [-8.17, 13.79, 21.52], [-7.84, 11.6, 21.63], [-1.73, 7.26, 21.68], [-5.6, 12.01, 21.69], [2.02, 3.02, 21.75], [-0.49, 5.4, 21.79], [-4.79, 9.82, 21.84], [-0.87, 8.59, 23.3], [4.38, 6.58, 23.24], [2.09, 6.5, 23.17], [-0.55, 2.16, 23.53], [-1.41, 4.28, 23.47], [-7.66, 8.64, 23.45], [-5.62, 14.83, 23.51], [-8.27, 10.82, 23.65], [-10.51, 10.66, 23.67], [-5.42, 8.74, 23.74], [-1.32, 13.75, 6.6], [-3.74, 7.99, 6.57], [2.09, 9.45, 6.56], [-5.23, 5.13, 6.64], [1.32, 11.55, 6.8], [-4.8, 15.88, 6.82], [-2.67, 3.27, 6.95], [-1.01, 11.7, 6.89], [-3.49, 14.14, 6.77], [4.25, 9.81, 6.98], [-9.91, 8.54, 8.19], [-4.77, 6.59, 8.18], [-7.12, 6.39, 8.31], [-3.54, 10.9, 8.47], [-4.55, 12.91, 8.44], [1.5, 8.61, 8.5], [-2.56, 6.32, 8.59], [0.96, 10.8, 8.83], [-1.37, 10.64, 8.79], [3.73, 8.72, 8.84], [-4.38, 16.02, 10.2], [-2.57, 3.24, 10.25], [-5.09, 5.6, 10.23], [-3.53, 13.88, 10.34], [-7.43, 5.67, 10.43], [-1.35, 1.36, 10.42], [-1.0, 12.1, 10.5], [-8.32, 7.83, 10.58], [-2.2, 9.42, 10.59], [-4.76, 3.39, 10.65], [-5.25, 8.62, 11.97], [-1.72, 4.45, 12.05], [-5.38, 15.34, 12.06], [0.73, 10.47, 12.2], [-4.58, 6.47, 12.29], [-1.53, 10.79, 12.29], [-3.78, 11.11, 12.38], [-6.83, 6.24, 12.52], [-7.43, 8.49, 12.53], [-3.9, 4.32, 12.61], [-1.33, 0.94, 13.91], [-0.85, 12.14, 13.99], [-3.9, 13.74, 14.0], [-2.05, 9.49, 14.08], [-4.77, 15.9, 14.16], [1.33, 11.59, 14.16], [-8.68, 7.7, 14.23], [-4.05, 7.37, 14.31], [2.58, 9.72, 14.32], [-1.72, 14.16, 14.4], [-3.78, 4.23, 15.7], [-1.72, 10.93, 15.78], [-1.0, 2.11, 15.79], [-6.58, 6.61, 15.94], [1.53, 8.63, 16.02], [-4.58, 12.95, 16.02], [0.47, 10.65, 16.11], [-5.11, 15.15, 16.26], [-4.38, 6.33, 16.26], [-2.32, 13.03, 16.34], [-4.38, 3.1, 17.65], [-8.68, 7.54, 17.73], [-2.05, 9.89, 17.74], [2.58, 9.56, 17.82], [-1.33, 1.36, 17.89], [-7.43, 5.67, 17.89], [-4.05, 7.77, 17.97], [-2.2, 3.52, 18.05], [-5.25, 5.12, 18.06], [-10.88, 7.69, 18.13], [-2.19, 12.95, 19.44], [1.33, 8.78, 19.52], [0.74, 11.04, 19.54], [-2.32, 6.17, 19.69], [-1.51, 10.8, 19.74], [-4.57, 6.47, 19.76], [-6.82, 6.8, 19.85], [-0.73, 1.92, 19.99], [-4.36, 12.81, 19.97], [-0.86, 8.63, 20.12], [-7.41, 5.29, 21.42], [-3.9, 7.79, 21.52], [2.18, 9.47, 21.46], [-5.1, 5.2, 21.55], [1.35, 11.63, 21.67], [-4.77, 15.91, 21.67], [-2.52, 3.38, 21.75], [-1.01, 11.72, 21.74], [-3.52, 14.02, 21.79], [4.37, 9.83, 21.87], [-9.98, 8.49, 23.38], [-4.78, 6.64, 23.29], [-7.04, 6.48, 23.27], [-3.61, 10.86, 23.43], [-4.52, 12.92, 23.38], [1.48, 8.63, 23.42], [-2.57, 6.21, 23.7], [0.87, 10.8, 23.67], [-1.38, 10.75, 23.62], [3.72, 8.66, 23.68], [-2.04, 12.27, 36.9], [-5.33, 7.87, 36.9], [-5.24, 4.67, 35.4], [-8.23, 6.84, 35.4], [-5.72, 15.83, 35.41], [-4.7, 12.95, 35.41], [-5.23, 7.91, 33.86], [-2.14, 12.23, 33.87], [-4.2, 14.75, 32.33], [-5.2, 11.16, 32.33], [-6.73, 5.76, 32.32], [-7.75, 8.64, 32.31], [-2.23, 12.19, 30.66], [-5.24, 7.93, 30.73], [-5.26, 4.55, 29.25], [-8.22, 6.64, 29.12], [-5.65, 15.81, 28.96], [-4.76, 12.96, 28.35], [-5.21, 7.58, 27.7], [-1.95, 12.01, 26.99], [-4.63, 15.8, 25.41], [-4.6, 9.95, 25.51], [-7.33, 5.7, 25.19], [-7.7, 8.57, 26.6], [-10.18, 9.39, 36.9], [-7.36, 13.62, 36.9], [-7.27, 10.43, 35.4], [1.94, 3.97, 35.4], [-1.65, 4.32, 35.41], [-0.63, 1.44, 35.41], [-7.26, 13.66, 33.86], [-10.27, 9.36, 33.87], [-0.13, 3.24, 32.33], [4.98, 8.28, 32.33], [-8.77, 11.51, 32.32], [2.42, 5.76, 32.31], [-10.23, 9.32, 30.7], [-7.1, 13.68, 30.68], [-7.28, 10.6, 29.05], [2.03, 4.04, 29.33], [-1.65, 4.34, 29.41], [-0.58, 1.44, 29.28], [-7.79, 14.34, 26.9], [-10.23, 9.61, 27.62], [0.23, 3.52, 26.78], [4.74, 9.49, 25.53], [-7.91, 11.58, 25.49], [1.67, 5.6, 24.91], [-0.01, 6.51, 36.9], [2.81, 10.74, 36.9], [2.9, 7.55, 35.4], [-0.09, 9.72, 35.4], [-3.69, 10.07, 35.41], [-2.67, 7.2, 35.41], [2.91, 10.78, 33.86], [-0.1, 6.48, 33.87], [-2.17, 8.99, 32.33], [-3.16, 5.4, 32.33], [1.4, 8.63, 32.32], [0.39, 11.51, 32.31], [-0.13, 6.53, 30.88], [2.91, 10.79, 30.84], [3.09, 7.59, 29.55], [-0.17, 9.79, 28.98], [-3.75, 10.12, 29.04], [-2.64, 7.23, 29.2], [2.94, 10.81, 27.9], [0.01, 6.43, 27.99], [-1.63, 7.64, 25.41], [-3.34, 5.21, 26.52], [1.73, 8.22, 26.64], [0.99, 11.22, 25.64]], "largest_force_eV_per_A": 0.076}, "notes_on_the_results": {"warnings": ["The slab of Dy₂O₃ carries a field, by which its levels are put 0.20 eV lower at the interface than in its middle. The values are less sure for that.", "The joined cell has rearranged, moving an atom of La in LaMg₂ by 1.6 Å, and another search could end elsewhere."]}, "run_times": ["structure search with the learned potential PET-MAD and D3 (272 atoms): 1,422 s on 16 vCPUs (AMD EPYC).", "r²SCAN+rVV10 potentials and edges of a bulk crystal in our DFT code (40 atoms): 9 s on 16 vCPUs (AMD EPYC).", "HSE06 band edges of a bulk crystal in our DFT code (40 atoms): 116 s on 60 vCPUs (AMD EPYC).", "r²SCAN+rVV10 relaxation of a slab in our DFT code, 2 runs (272 atoms): 6,663 to 7,584 s each on 16 vCPUs (AMD EPYC).", "r²SCAN+rVV10 relaxation of a slab in our DFT code, 7 runs (72 to 272 atoms): 104 to 2,551 s each on 16 vCPUs (AMD EPYC, Intel Xeon).", "r²SCAN+rVV10 single point of a slab in our DFT code, 3 runs (272 atoms): 380 to 1,085 s each on 60 vCPUs (Intel Xeon).", "r²SCAN+rVV10 single point of a slab in our DFT code, 4 runs (72 to 200 atoms): 104 to 248 s each on 16 vCPUs (AMD EPYC, Intel Xeon)."]}